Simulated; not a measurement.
{"formula": "BaBi2O6", "space_group": "Fddd", "property": "orbital make-up of the electronic states", "method": {"name": "r²SCAN, with Löwdin's projections of the states", "program": "our DFT code", "known_error": "In our tests on 61 crystals, our DFT code and VASP agreed within 0.05 eV on a centre and 1 point on a share nine times in ten, but another choice of orbitals often changes a share by 10 to 60% of itself, and typically moves a centre by 0.1 eV, or by 0.3 for an early metal's d and 0.7 for a metal's p."}, "notes": ["Our DFT code projects the states on free atoms' orbitals, made orthogonal by Löwdin's method, and our own script averages over energy, so counts and shares are approximate.", "A shell's centre is the mean energy of the middle 80% of its filled states, over all its element's atoms, and its marks are the means around their 10% and 90% points. Its count includes its share of the bonds, so a formally empty shell has one too.", "What a shell has below the lowest energy that is counted, as in the 2s bands of N, O and F, is left out, so its count can be short.", "Energies are from the valence-band top, and states are counted down to −12 eV, or −17 for Ba 5p and Bi 6s. A shell may have gaps between its marks, so its centre is a mean and needn't be a level. Weight in a distant band can pull a mark far out, and the centre too.", "The shares of the highest filled and the lowest empty state are means over any states that are degenerate with them. Those within 0.3 eV can differ, since a flatter band nearby can outweigh that state.", "The rest of the states lies in shells that aren't named, such as most elements' outer s, or in no orbital, as between the atoms. Most metals' empty p shells aren't projected on, so their neighbours' counts and shares take in part of that weight.", "The empty d shell of Ba is projected on for the shares, and not for the counts.", "The d shell of Ba is wide enough to take in part of the neighbours' states, so its weight in the filled states can be too high.", "These states are calculated without spin–orbit coupling, which would split Ba 5p and Bi 6p.", "The remaining notes are on the crystal's structure and ground state.", "The gap in r²SCAN is typically 20 to 30% too narrow, by our tests."], "structure": {"origin_choice": 2, "cell": {"a": 7.96, "b": 8.138, "c": 19.291}, "sites": [["Ba", "8a", 0.125, 0.125, 0.125], ["Bi", "16g", 0.125, 0.125, 0.5403], ["O", "16e", 0.4572, 0.125, 0.125], ["O", "32h", 0.087, 0.3695, 0.027]], "relaxed_in": "r²SCAN", "starting_structure": "a guess, made by putting other elements into another crystal's structure, and relaxing or resizing it with learned potentials"}, "values": {"filled_shells": {"Ba 5p": {"electrons_per_atom": 5.9, "centre_eV": -9.84, "lower_mark_eV": -10.0, "upper_mark_eV": -8.8}, "Bi 6s": {"electrons_per_atom": 1.0, "centre_eV": -8.33, "lower_mark_eV": -9.7, "upper_mark_eV": -7.0}, "Bi 6p": {"electrons_per_atom": 1.1, "centre_eV": -3.44, "lower_mark_eV": -4.2, "upper_mark_eV": -2.2}, "O 2p": {"electrons_per_atom": 5.0, "centre_eV": -1.55, "lower_mark_eV": -4.6, "upper_mark_eV": -0.3}}, "shares_within_0.3_eV_of_the_valence_band_top_percent": {"O 2p": 97, "Ba 5d": 1, "the rest": 2}, "shares_within_0.3_eV_of_the_conduction_band_bottom_percent": {"O 2p": 51, "Bi 6s": 22, "the rest": 27}, "shares_of_the_highest_filled_state_percent": {"O 2p": 97, "the rest": 2}, "shares_of_the_lowest_empty_state_percent": {"O 2p": 47, "Bi 6s": 21, "the rest": 32}}, "ground_state": {"method": "r²SCAN", "program": "our DFT code", "energy_above_hull_meV_per_atom": 24, "magnetic_order": "none"}, "notes_on_the_results": {"notes": ["The highest energy at which Ba 5p holds most of the states is −9.72 eV, with no empty range between that and the next filled states.", "The remaining notes are on the crystal's structure and ground state.", "The crystal lies 24 meV per atom above another structure of this formula, one built by analogy with a form of SrBi₂O₆, in space group P-31m."]}, "run_times": {"this_property": ["Our DFT code, r²SCAN single point with density of states, 2 runs (18 atoms, 5×5×5 k-mesh, 10×10×10 k-mesh for the density of states): 26 to 30 s each on 16 vCPUs (AMD EPYC).", "Of these, the runs added for the analysis of the shells (methods run: r²SCAN) used 6.9 vCPU-minutes.", "Of these, the runs added for the analysis of the band edges (methods run: r²SCAN) used 8.0 vCPU-minutes.", "A calculation may also rest on runs that weren't added for it."]}}